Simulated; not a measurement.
{"material": "amorphous Si₈₅Sc₁₅ oxide", "family": "silicate, aluminate and oxynitride glasses", "design": {"Al": 0, "Mg": 0, "Sr": 0, "La": 0, "Y": 0, "Sc": 15, "Ta": 0, "Ti": 0, "nitrogen": 0}, "nominal_atomic_percent": {"Si": 29.06, "Sc": 5.13, "O": 65.81}, "method": "One small cell of this glass, which a learned potential quenched from the melt. r²SCAN in the DFT code relaxed the atoms without spin, in a cell whose volume the potential had set, and HSE06 was run on the result. A gap lies between a cell's highest filled and lowest empty levels at Γ, so tail and defect states count. The formation energy is from the elements' crystals and O₂ and N₂ molecules, with no correction. The quench is many orders of magnitude faster than any real melt's, and the glass has no hydrogen or pores, so a deposited film may be denser or lighter. This composition may crystallise or unmix when it is really melted.", "check_against_measurements": "None of these values has been checked against measurements.", "atoms_in_the_cell": {"O": 52, "Sc": 4, "Si": 23}, "shows_crystalline_order": false, "formation_energy_ev_per_atom": -2.968, "r2scan_gap_ev": 4.903, "hse06_gap_ev": 6.045, "relaxation": {"converged": true, "steps": 8, "energy_change_ev": -0.116, "largest_force_left_ev_per_angstrom": 0.03}, "structure_from_the_learned_potential": {"cubic_cell_side_angstrom": 10.576, "positions_angstrom": {"O": [[5.61, 3.672, 5.659], [8.277, 6.437, 8.844], [2.654, 6.509, 7.053], [0.503, 6.93, 5.162], [10.018, 1.193, 0.343], [4.675, 7.774, 8.166], [2.77, 9.22, 1.941], [0.421, 9.42, 0.777], [0.278, 7.382, 2.567], [2.499, 2.851, 4.331], [2.777, 9.446, 7.171], [9.389, 5.504, 3.749], [0.153, 2.702, 8.89], [5.052, 10.432, 8.171], [1.471, 9.503, 4.28], [5.988, 1.263, 3.486], [7.414, 7.943, 0.291], [1.453, 5.193, 3.27], [4.538, 2.456, 8.138], [8.163, 3.628, 5.284], [6.781, 1.763, 6.985], [1.382, 5.036, 9.132], [2.856, 3.653, 1.907], [0.135, 3.753, 0.742], [6.252, 9.857, 5.213], [9.897, 6.972, 0.233], [9.337, 9.686, 4.499], [6.916, 8.373, 2.816], [8.28, 6.202, 6.1], [5.093, 6.141, 6.16], [6.411, 10.383, 1.226], [3.921, 10.408, 3.822], [4.889, 8.097, 0.985], [8.43, 3.08, 10.015], [3.289, 9.249, 9.827], [4.348, 5.13, 8.556], [0.184, 0.565, 2.787], [7.345, 4.296, 7.634], [2.036, 7.258, 0.575], [6.963, 2.588, 1.496], [3.237, 3.265, 10.181], [6.702, 5.533, 4.162], [3.322, 7.846, 4.301], [0.507, 0.983, 5.425], [1.969, 1.211, 0.94], [4.503, 1.133, 5.888], [4.08, 4.948, 3.898], [1.665, 3.415, 6.964], [4.539, 1.612, 1.273], [7.701, 5.271, 0.607], [5.823, 3.729, 10.11], [9.958, 4.804, 7.495]], "Sc": [[2.168, 1.868, 5.942], [7.666, 8.688, 4.557], [2.056, 7.932, 5.886], [1.654, 4.908, 0.409]], "Si": [[0.533, 0.428, 1.232], [5.308, 5.108, 4.939], [6.03, 1.287, 1.852], [8.3, 6.639, 10.472], [8.187, 5.195, 4.77], [9.981, 2.704, 10.323], [7.234, 3.706, 0.308], [6.403, 8.711, 1.335], [4.515, 3.677, 9.197], [0.281, 6.254, 3.75], [4.169, 6.359, 7.493], [3.911, 9.222, 8.291], [3.142, 2.311, 0.969], [2.926, 9.186, 3.551], [8.506, 5.461, 7.577], [2.715, 4.164, 3.489], [0.134, 10.504, 4.287], [0.467, 7.825, 1.035], [7.008, 3.282, 6.408], [5.265, 1.237, 7.356], [3.327, 8.43, 0.641], [5.228, 0.338, 4.601], [0.7, 4.029, 8.077]]}}, "structure_relaxed_by_dft": {"cubic_cell_side_angstrom": 10.576, "positions_angstrom": {"O": [[5.623, 3.67, 5.694], [8.29, 6.401, 8.857], [2.665, 6.473, 6.992], [0.436, 6.979, 5.185], [10.044, 1.205, 0.295], [4.647, 7.742, 8.203], [2.765, 9.219, 1.956], [0.424, 9.432, 0.794], [0.325, 7.353, 2.567], [2.53, 2.773, 4.265], [2.777, 9.419, 7.186], [9.361, 5.537, 3.742], [0.153, 2.71, 8.822], [5.075, 10.406, 8.147], [1.439, 9.531, 4.274], [5.983, 1.26, 3.502], [7.402, 7.934, 0.301], [1.435, 5.168, 3.406], [4.572, 2.418, 8.162], [8.175, 3.623, 5.282], [6.797, 1.737, 6.965], [1.419, 5.027, 9.074], [2.85, 3.712, 1.906], [0.196, 3.768, 0.661], [6.216, 9.859, 5.228], [9.896, 6.991, 0.247], [9.323, 9.683, 4.482], [6.908, 8.377, 2.833], [8.258, 6.182, 6.106], [5.131, 6.146, 6.177], [6.377, 10.381, 1.24], [3.892, 10.419, 3.832], [4.879, 8.091, 1.008], [8.462, 3.097, 10.024], [3.321, 9.282, 9.841], [4.334, 5.097, 8.527], [0.138, 0.601, 2.771], [7.393, 4.248, 7.642], [2.039, 7.282, 0.543], [6.98, 2.574, 1.495], [3.243, 3.265, 10.182], [6.688, 5.511, 4.159], [3.281, 7.861, 4.338], [0.453, 1.006, 5.42], [1.972, 1.243, 0.97], [4.481, 1.139, 5.901], [4.053, 4.934, 3.962], [1.712, 3.424, 6.915], [4.532, 1.646, 1.311], [7.714, 5.265, 0.628], [5.847, 3.731, 10.102], [9.995, 4.831, 7.453]], "Sc": [[2.133, 1.851, 5.898], [7.646, 8.735, 4.566], [2.018, 7.933, 5.912], [1.687, 4.928, 0.327]], "Si": [[0.536, 0.45, 1.228], [5.308, 5.097, 4.963], [6.023, 1.292, 1.871], [8.303, 6.634, 10.478], [8.176, 5.185, 4.768], [10.017, 2.71, 10.268], [7.254, 3.698, 0.314], [6.392, 8.709, 1.351], [4.528, 3.658, 9.193], [0.272, 6.262, 3.796], [4.161, 6.35, 7.48], [3.918, 9.212, 8.288], [3.141, 2.352, 1.002], [2.887, 9.189, 3.574], [8.521, 5.44, 7.574], [2.697, 4.147, 3.516], [0.106, 10.528, 4.271], [0.477, 7.835, 1.043], [7.03, 3.255, 6.405], [5.283, 1.215, 7.345], [3.33, 8.46, 0.649], [5.198, 0.346, 4.607], [0.722, 4.022, 8.014]]}}, "run_times": ["a learned potential's quench at 7 K/ps in LAMMPS, 4 melts to a run, 4 runs (398 to 400 atoms): 3,362 to 3,543 s each on 4 vCPUs (AMD EPYC).", "a learned potential's quench of 6 small cells in LAMMPS (79 atoms): 186 s on 4 vCPUs (AMD EPYC).", "r²SCAN relaxation, 6 runs (79 atoms): 48 to 94 s each on 16 vCPUs (Intel Xeon).", "r²SCAN single point, 6 runs (79 atoms): 8 to 13 s each on 16 vCPUs (Intel Xeon).", "HSE06 single point, 6 runs (79 atoms): 23 to 32 s each on 16 vCPUs (Intel Xeon)."]}